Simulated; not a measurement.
{"formula": "K2AgPS4", "space_group": "P-1", "property": "band gap", "method": {"name": "HSE06, without phonons or spin–orbit coupling, but for the values that name the coupling", "program": "dft", "known_error": "In our tests on 80 compounds of Cu or Ag, HSE06 missed the measured gap by 0.35 eV on average, and was usually too narrow."}, "notes": ["Coordinates of k are in the reciprocal axes of the conventional cell."], "values": {"band_gap_eV": 3.42, "gap_type": "indirect", "valence_top_at": "zone-boundary point k = (0, 0, 0.5)", "conduction_bottom_at": "zone-boundary point k = (0.5, 0, 0)", "least_direct_gap_eV": 3.47, "least_direct_gap_at": "zone-boundary point k = (0, 0, 0.5)", "band_gap_with_spin_orbit_eV": 3.42}, "structure": {"cell": {"a": 6.52, "b": 6.721, "c": 10.601, "alpha": 95.51, "beta": 106.7, "gamma": 112.8}, "sites": [["K", "2i", 0.0606, 0.0294, 0.3054], ["K", "2i", 0.3578, 0.7266, 0.1034], ["Ag", "2i", 0.2921, 0.6024, 0.4113], ["P", "2i", 0.3658, 0.6476, 0.7402], ["S", "2i", 0.0676, 0.5703, 0.7937], ["S", "2i", 0.3276, 0.36, 0.6266], ["S", "2i", 0.3373, 0.2208, 0.0908], ["S", "2i", 0.3851, 0.8781, 0.6244]], "relaxed_in": "r²SCAN+rVV10", "starting_structure": "a guess, made by putting other elements into another crystal's structure, and relaxing or resizing it with learned potentials"}, "ground_state": {"method": "r²SCAN+rVV10", "program": "dft", "energy_above_hull_meV_per_atom": 9, "band_gap_eV": 2.64, "magnetic_order": "none"}, "notes_on_the_results": {"notes": ["Spin–orbit coupling doesn't change the gap in r²SCAN on this structure, and so is taken not to change HSE06's."]}, "run_times": {"this_property": ["HSE06 single point (16 atoms, 32 k-points): 12 s on 32 vCPUs (AMD EPYC).", "r²SCAN single point (16 atoms, 32 k-points): 15 s on 4 vCPUs (Intel Xeon).", "r²SCAN single point (16 atoms, 112 k-points): 9 s on 16 vCPUs (AMD EPYC).", "r²SCAN single point with band energies, 2 runs (16 atoms, 32 k-points): 4 s (bands at 14 k-points) and 12 s (bands at 77 k-points) on 16 vCPUs (AMD EPYC).", "r²SCAN+SOC single point with band energies (16 atoms, 32 k-points, with a search for the band edges over many further k-points): 29 s on 16 vCPUs (Intel Xeon).", "Together these used 22 vCPU-minutes.", "Of these, the runs added for a study of the band edges with spin–orbit coupling (methods run: r²SCAN, r²SCAN+SOC) used 15 vCPU-minutes.", "A calculation may also rest on runs that weren't added for it."]}}